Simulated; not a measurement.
{"reaction": "Rh(MeCp)(chd) + F → Rh(cyclo[CH2CHCHCHCHCH])(MeCp) + HF", "what": "Abstraction in the gas: F takes H from C.", "abbreviations": {"MeCp": "methylcyclopentadienyl, C6H7", "chd": "1,3-cyclohexadiene, C6H8"}, "about": "One reaction of two uncharged molecules in the gas. The first is a precursor for atomic layer or chemical vapour deposition, a fragment of one or the product of its earlier exchanges, and the other a co-reactant, etchant, by-product or radical that it may meet. Such reactions run where doses overlap, and are only analogues of those on a surface. The reaction was listed by rule, so the same pair may react faster in another way, and its molecules may never have been made. Each is taken as a monomer, though some, such as BH3 and many of Al's, dimerise. Formulas show which atoms are joined, and no multiple bonds.", "method": {"program": "PySCF 2.15.1, in Gaussian basis sets with density fitting. Elements beyond Kr have scalar-relativistic core potentials, and lighter ones no relativity.", "search": "The learned potential OrbMol-v2 searched each molecule's shapes, conformers and spins. It sought the path from random guesses with the bonds half made, and by drawing the free molecules together, and followed each saddle down on both sides. Isomers of one complex are taken to interconvert freely.", "structures": "The lowest few forms of each molecule and the lowest path's saddles were relaxed in ωB97X-D3(BJ), in def2-TZVP with def2-SVP on C and H. So were that path's intermediates, and the reactants' complex and the deepest one where the potential binds them by over 34 kJ/mol, in one whole spin. That functional also gave the harmonic vibrations (by finite differences), the dipoles, the Mayer bond orders and the Hirshfeld charges, whose free atoms are spherical, spin-restricted Hartree–Fock ones.", "energies": "Single points on those structures in def2-TZVPD, with no counterpoise correction. ωB97M-V is the main method, and each molecule has the spin that is lowest in it. Open shells are unrestricted, and so is a singlet saddle, pair's complex or molecule with a partly filled d shell, where ωB97X-D3(BJ) finds that lower. Those states were tested for stability only in that functional, from which the others start. The d⁰ molecules of Cr, Ru and Os were tested too, unless a doubt says otherwise, but are taken as open shells only where all four functionals prefer that by 8 kJ/mol or more, since exact exchange favours it. Other singlet molecules are restricted and untested. r²SCAN has no exact exchange, and usually puts barriers too low. Spin–orbit coupling is left out, but for the levels of free O, OH and halogen atoms, which are from separate first-order PBE0 runs in our DFT code.", "thermal_terms": "Ideal gases at 1 bar, of rigid rotors with unscaled harmonic vibrations, each in one conformer. The entropy of modes under about 100 cm⁻¹ is damped by Grimme's formula. All the methods share these terms.", "rates": "Transition-state theory from the free reactants over each saddle, with Eckart's tunnelling. That is in series with their meeting, as hard spheres 5 Å across, and with the products' parting, by detailed balance with such a meeting (or for a single product, with its falling apart at kT/h). They're forward rates, in the limit of high pressure, with any complex in a steady state. An error of 10 kJ/mol changes one eightfold at 300 °C. The shared entropies' error can be tenfold too, and isn't in the spread."}, "known_errors": ["Against measurements on small molecules, ωB97M-V missed three of our five marks. Its reaction enthalpies are off by 7 kJ/mol on average (8%) in 27 cases with no transition metal, which passed, and by 20 (24%) in 14 with one, which missed. Its 16 rates of abstraction are off threefold on average, which passed. Its 12 other rates are off twentyfold, and their changes between like cases by 106%, which missed. The worst are its only two of transition metals: Ti(NMe2)4 with NH3 is ten million times too slow, for no known reason, and Fe(CO)4 with H2, which changes spin, 20,000 times too fast. Its 20 activation energies are off by 7 kJ/mol (42%), which missed. In that order CCSD(T), which lacks that Ti case, is off by 6%, 16%, elevenfold, eightfold and 21%. Four more cases have no calculated rate. Nearly all the rates are of silanes and germanes, and none is of Mo, W, Ru, Rh or Ir, nor of an exchange between centres, a silylation, an addition to an oxo or a transfer of O.", "In 47 random cases with a rate, most of them small, a separate search from other random starts gave one over ten times higher in 1 (2%), by 300,000 times, and over ten times lower in 2.", "DFT refines only the potential's lowest saddle for a stage, unless that fails. "], "molecules": {"Rh(MeCp)(chd)": {"spin": "singlet", "reacting_bonds": ["C–H 1.11 Å, order 0.94"], "charges_e": ["Rh +0.33", "C -0.08"], "dipole_D": 0.48, "symmetry_number": 1}, "F": {"spin": "doublet", "dipole_D": 0.0, "symmetry_number": 1}, "Rh(cyclo[CH2CHCHCHCHCH])(MeCp)": {"spin": "doublet", "charges_e": ["Rh +0.30"], "dipole_D": 0.51, "symmetry_number": 1}, "HF": {"spin": "singlet", "reacting_bonds": ["F–H 0.93 Å, order 0.97"], "charges_e": ["F -0.22"], "dipole_D": 1.9, "symmetry_number": 1}}, "reaction_enthalpy_at_298_K_kJ_mol": {"ωB97M-V": -222.3, "PW6B95-D3(BJ)": -225.1, "PBE0-D3(BJ)": -213.3, "r²SCAN-D4": -220.8, "range": "11.8 kJ/mol, 5% of their mean size", "signs": "agree"}, "of_which_zero_point_kJ_mol": -11.2, "reaction_entropy_at_298_K_J_mol_K": 29.7, "ωB97M-V_reaction_free_energy_at_1_bar_kJ_mol": {"100 °C": -233.3, "200 °C": -236.3, "300 °C": -239.3, "400 °C": -242.3}, "paths": [{"whole_spin": "doublet", "tries": 208, "path": "The lowest found. A lower one may exist.", "stages": [{"saddle_between": "the reactants' complex and the products' complex, by descents on the potential, whose saddle is like this one", "imaginary_mode_cm-1": "1312i", "enthalpy_over_the_free_reactants_at_298_K_kJ_mol": {"ωB97M-V": -157.1, "PW6B95-D3(BJ)": -162.8, "PBE0-D3(BJ)": -161.3, "r²SCAN-D4": -192.2, "range": "35.1 kJ/mol, 21% of their mean size", "signs": "agree"}, "of_which_zero_point_kJ_mol": -13.9, "entropy_at_298_K_J_mol_K": -124.1, "parting": ["C–H 1.42 Å, order 0.44"], "forming": ["F–H 1.14 Å, order 0.48"], "other_bonds_between_the_two": ["Rh–F 2.21 Å, order 0.30"], "charge_on_the_first_reactants_atoms_e": 0.25, "spin_on_them": 0.95, "structure_Å": "Rh 0.00 0.00 0.00; C 0.03 2.80 1.66; H 0.22 3.20 2.67; H 0.63 3.39 0.95; H -1.03 2.94 1.43; C 0.42 1.34 1.61; C 1.70 0.82 1.21; H 2.51 1.39 0.77; C 1.67 -0.58 1.41; H 2.46 -1.29 1.16; C 0.42 -0.92 2.04; H 0.09 -1.93 2.30; C -0.35 0.25 2.18; H -1.34 0.33 2.62; C 0.33 0.78 -2.50; H 1.34 1.11 -2.78; C -0.39 1.48 -1.47; H -0.03 2.44 -1.12; C -1.62 0.94 -0.99; H -2.21 1.57 -0.33; C -2.43 0.02 -1.90; H -3.13 0.64 -2.49; H -3.06 -0.64 -1.29; C -1.53 -0.80 -2.82; H -0.94 -1.63 -1.83; H -2.02 -1.48 -3.53; C -0.27 -0.29 -3.17; H 0.30 -0.81 -3.95; F -0.52 -1.98 -0.83"}], "lowest_complexes_found": [{"what": "the reactants' complex", "enthalpy_over_the_free_reactants_at_298_K_kJ_mol": {"ωB97M-V": -243.5, "PW6B95-D3(BJ)": -237.5, "PBE0-D3(BJ)": -229.8, "r²SCAN-D4": -256.5, "range": "26.7 kJ/mol, 11% of their mean size", "signs": "agree"}, "entropy_at_298_K_J_mol_K": -107.4, "parting": ["C–H 1.10 Å, order 0.91"], "forming": ["F–H 2.17 Å, order 0.00"], "other_bonds_between_the_two": ["Rh–F 1.97 Å, order 0.56"], "charge_on_the_first_reactants_atoms_e": 0.37, "spin_on_them": 0.94}, {"what": "the products' complex", "enthalpy_over_the_free_reactants_at_298_K_kJ_mol": {"ωB97M-V": -253.5, "PW6B95-D3(BJ)": -255.0, "PBE0-D3(BJ)": -244.7, "r²SCAN-D4": -256.0, "range": "11.3 kJ/mol, 4% of their mean size", "signs": "agree"}, "entropy_at_298_K_J_mol_K": -103.8, "parting": ["C–H 2.31 Å, order 0.03"], "forming": ["F–H 0.95 Å, order 0.89"], "charge_on_the_first_reactants_atoms_e": 0.23, "spin_on_them": 1.0}]}], "rates": {"°C": [100, 200, 300, 400], "log10_rate_constant_cm3_per_molecule_and_s": {"ωB97M-V": [-9.3, -9.2, -9.2, -9.2], "PW6B95-D3(BJ)": [-9.3, -9.2, -9.2, -9.2], "PBE0-D3(BJ)": [-9.3, -9.2, -9.2, -9.2], "r²SCAN-D4": [-9.3, -9.2, -9.2, -9.2], "range": [0.0, 0.0, 0.0, 0.0]}, "ωB97M-V_log10_chance_per_collision": [0.0, 0.0, 0.0, 0.0], "ωB97M-V_limited_at_300_°C_by": "the reactants' meeting, so this is only a ceiling, and the need to line up can make the real rate far lower", "ωB97M-V_tunnelling_factor_at_the_highest_saddle": [1.0, 1.0, 1.0, 1.0]}, "doubts": ["Some of these results are doubtful; see the notes after them."], "notes_on_the_results": {"doubts": ["Its highest saddle lies below the free reactants in electronic energy, where transition-state theory overstates the rate. No barrier was sought on the way into the complex before it."]}, "run_times": ["search over shapes, conformers and spins, with the learned potential OrbMol-v2, 2 runs (27 to 28 atoms): 153 to 198 s each on 16 vCPUs (AMD EPYC, Intel Xeon).", "ωB97X-D3(BJ) relaxations and vibrations, and single points in four functionals, in PySCF, 2 runs (27 to 28 atoms): 5,480 to 13,975 s each on 8 vCPUs (AMD EPYC).", "ωB97X-D3(BJ) relaxations and vibrations, and single points in four functionals, in PySCF, 2 runs (1 to 2 atoms): 7 to 10 s each on 4 vCPUs (AMD EPYC, Intel Xeon).", "search over shapes, conformers and spins, with the learned potential OrbMol-v2 (2 atoms): 12 s on 4 vCPUs (AMD EPYC).", "search for a reaction's path, with the learned potential OrbMol-v2, 2 runs (29 atoms): 1,238 to 1,808 s each on 16 vCPUs (AMD EPYC, Intel Xeon).", "ωB97X-D3(BJ) saddle search and vibrations, and single points in four functionals, in PySCF (29 atoms): 5,102 s on 16 vCPUs (Intel Xeon).", "ωB97X-D3(BJ) relaxation of a complex, its vibrations, and single points in four functionals, in PySCF, 2 runs (29 atoms): 6,696 to 8,193 s each on 16 vCPUs (AMD EPYC, Intel Xeon)."]}